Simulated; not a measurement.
{"material": "R-3m CaGa₂As₂(11-20) on I-42m Cu₂HgSiTe₄(001)", "family": "junctions of semiconductors and insulators", "design": {"substrate": "Cu2HgSiTe4", "film": "CaGa2As2", "fit": 1}, "method": "One abrupt interface between two stoichiometric slabs in vacuum, at 0 K, with the film strained to the substrate. Indices are on the axes of each space group's standard setting. Each crystal was relaxed beforehand in r²SCAN+rVV10 in VASP. The learned potential PET-MAD ranked its faces and endings, and with D3 chose the arrangement, and but for magnetic metals and some other magnets set the film's thinning and inner displacements and each slab's far face, which DFT holds as they are. r²SCAN+rVV10 in our DFT code (PAW, 480 eV, dipole correction) relaxed up to 6 Å on each side of the interface, and the same atoms of each slab alone, for up to three pairs of endings. The values are those of the pair with the highest work of separation less the cost of its two cuts, which is the potential's less what the bare slabs gain in DFT. Band edges are those of the unstrained bulk crystals in HSE06, plus any spin–orbit shift from r²SCAN in VASP, lined up by the atoms' potentials in each slab's middle, and followed to the interface along any field there.", "check_against_measurements": {"summary": "The valence offsets were compared with published measurements on 103 pairs, whatever face was measured, and the conduction offsets on 40, many of them derived from measured gaps. They were 0.91 and 0.93 eV off (root mean square). Half of the valence offsets were within 0.38 eV, but 19 missed by over 1 eV, and the worst by 3.9 eV. Sorted afterwards, those with a face that is said to be made neutral by a partly filled plane, or with a warning of a field, did no better than predicting no change, and those with a gap of over 6 eV were about 1.2 eV off. The work and the dipole are unchecked. About a fifth of the library was added after this comparison: most of its magnets, ordered alloys and semimetals, every crystal of over 24 atoms, and those with Pr, Nd or a noble gas.", "properties": {"valence offset": {"bar": "missed, with a mean error in a change of 0.92 eV, against a bar of 0.35 and 1.76 for predicting no change", "least_change_taken_as_resolved": "0.95 eV"}, "conduction offset": {"bar": "missed, with a mean error in a change of 0.70 eV, against a bar of 0.35 and 1.42 for predicting no change", "least_change_taken_as_resolved": "0.95 eV"}}}, "warnings": ["Spin–orbit coupling may close or invert Cu₂HgSiTe₄'s gap, which these edges don't allow for, so they may be out by a few tenths of an eV.", "Nothing tests how far the two crystals would react in time, or whether this interface could be grown. Other faces, endings or oxygen contents can give very different values."], "caution": "Some of these results are doubtful; see the notes after them.", "substrate": {"formula": "Cu2HgSiTe4", "space_group": "I-42m", "lattice_lengths_A": [6.121, 6.121, 11.793], "face": "(001)", "cells_in_the_ending": 1, "outer_planes_before_relaxing": "Cu, Te₂ at 1.4 Å, HgSi at 2.9 Å (the cut goes through a plane of Cu₂, and leaves it partly filled, with Cu)", "on_the_relaxed_bare_face": "each element's outermost atom lies at a depth of 0.0 Å for Cu, 0.0 Å for Te, 1.6 Å for Hg and 1.7 Å for Si", "hse06_gap_eV": 0.69, "r2scan_rvv10_gap_without_spin_orbit_coupling_eV": 0.3, "spin_orbit_coupling_included": true, "bare_ionisation_energy_eV": 4.78, "bare_electron_affinity_eV": 4.09}, "film": {"formula": "CaGa2As2", "space_group": "R-3m", "lattice_lengths_A": [3.976, 3.976, 24.89], "face": "(11-20)", "cells_in_the_ending": 1, "outer_planes_before_relaxing": "CaGa₂As₂, CaGa₂As₂ at 2.0 Å", "on_the_relaxed_bare_face": "each element's outermost atom lies at a depth of 0.0 Å for As, 0.2 Å for Ca and 0.4 Å for Ga", "note": "The lattice lengths are the unstrained crystal's, and the bare levels the strained film's.", "hse06_gap_eV": 0.4, "r2scan_rvv10_gap_without_spin_orbit_coupling_eV": 0.18, "spin_orbit_coupling_included": true, "bare_ionisation_energy_eV": 3.29, "bare_electron_affinity_eV": 2.89}, "fit": "2 cells of CaGa₂As₂(11-20) on 3 of Cu₂HgSiTe₄(001), with [1-10-1] along [110], in 112.4 Å² and 216 atoms; the film is strained by +2.0% and −3.5% in the plane and +1.4% along its normal", "values": {"valence_offset_eV": 0.98, "conduction_offset_eV": 0.68, "work_of_separation_J_per_m2": 0.73, "shortest_distance_across_A": 2.3, "interface_dipole_eV": -0.52, "alignment": "a broken gap (type III), with the lower conduction edge in Cu₂HgSiTe₄ and the higher valence edge in CaGa₂As₂"}, "standard_errors": {"valence_offset_eV": 0.2, "conduction_offset_eV": 0.2, "interface_dipole_eV": 0.2}, "definitions": {"valence_offset_eV": "The film's valence edge less the substrate's.", "conduction_offset_eV": "The film's conduction edge less the substrate's.", "work_of_separation_J_per_m2": "The energy to part the interface into two relaxed slabs, with the film still strained.", "shortest_distance_across_A": "The shortest distance between an atom of the substrate and one of the film.", "interface_dipole_eV": "How far joining raises the film's levels against the substrate's, from where a common vacuum level puts them.", "standard_errors": "Rough allowances for tied endings, a field in a slab, charge in r²SCAN's bands or a semimetal's gap on the k-mesh. They aren't statistical, and leave out the method's own error."}, "search": ["the learned potential PET-MAD, with D3's dispersion, relaxed 32 placings, and has a work of separation of 0.73 J/m² for this one", "Cu₂HgSiTe₄ ends, before relaxing and in one cell of its face, in Cu, Te₂ at 1.4 Å, HgSi at 2.9 Å (the cut goes through a plane of Cu₂, and leaves it partly filled, with Cu)", "CaGa₂As₂ ends, before relaxing and in one cell of its face, in CaGa₂As₂, CaGa₂As₂ at 2.0 Å"], "other_endings": [], "bonding": "shortest distance across 2.30 Å (As–Cu, the film's atom first); contacts within 1.17 times their covalent radii and 0.7 Å of both atoms' shortest: As–Cu 3.6 per nm² at 2.30–2.49 Å, Ca–Cu 0.9 per nm² at 3.10 Å, Ca–Te 1.8 per nm² at 3.12–3.13 Å", "structure": {"cell_A": [[6.121, 6.121, 0.0], [-12.243, 6.121, 0.0], [0.0, 0.0, 60.48]], "symbols": "Cu Te Te Hg Si Te Te Cu Cu Te Te Hg Si Te Te Cu Cu Te Te Hg Si Te Te Cu Cu Te Te Hg Si Te Te Cu Cu Te Te Hg Si Te Te Cu Cu Te Te Hg Si Te Te Cu Cu Te Te Hg Si Te Te Cu Cu Te Te Hg Si Te Te Cu Cu Te Te Hg Si Te Te Cu Cu Te Te Hg Si Te Te Cu Cu Te Te Hg Si Te Te Cu Cu Te Te Hg Si Te Te Cu Ca Ga Ga As As Ca Ga Ga As As Ca Ga Ga As As Ca Ga Ga As As Ca Ga Ga As As Ca Ga Ga As As Ca Ga Ga As As Ca Ga Ga As As Ca Ga Ga As As Ca Ga Ga As As Ca Ga Ga As As Ca Ga Ga As As Ca Ga Ga As As Ca Ga Ga As As Ca Ga Ga As As Ca Ga Ga As As Ca Ga Ga As As Ca Ga Ga As As Ca Ga Ga As As Ca Ga Ga As As Ca Ga Ga As As Ca Ga Ga As As Ca Ga Ga As As Ca Ga Ga As As", "substrate_atoms": 96, "positions_from_the_learned_potential_A": [[-3.06, 6.17, 7.21], [-4.93, 10.75, 7.24], [-1.15, 7.65, 7.24], [-3.07, 9.17, 8.73], [-6.12, 6.12, 8.9], [-7.56, 4.71, 10.45], [-4.7, 7.53, 10.46], [-0.0, 9.18, 11.81], [-9.18, 6.12, 11.81], [-1.66, 7.78, 13.16], [-4.46, 10.58, 13.16], [-6.12, 6.12, 14.75], [-3.06, 9.18, 14.75], [-4.46, 7.78, 16.35], [-7.78, 4.46, 16.35], [-3.06, 6.12, 17.7], [-6.12, 9.18, 17.7], [-4.72, 10.84, 19.05], [-1.4, 7.52, 19.05], [-3.06, 9.18, 20.65], [-6.12, 6.12, 20.65], [-7.52, 4.72, 22.25], [-4.72, 7.52, 22.25], [-0.0, 9.18, 23.6], [-9.18, 6.12, 23.6], [-1.64, 7.78, 24.98], [-4.49, 10.62, 24.92], [-6.14, 6.1, 26.66], [-3.07, 9.26, 26.49], [-4.46, 7.91, 28.1], [-8.0, 4.58, 28.2], [-6.13, 9.17, 29.84], [-9.18, 6.17, 7.21], [1.2, 4.62, 7.24], [-7.27, 7.65, 7.24], [-9.19, 9.17, 8.73], [-6.12, 12.24, 8.9], [4.69, 4.71, 10.45], [-10.82, 7.53, 10.46], [-6.12, 9.18, 11.81], [3.06, 6.12, 11.81], [-7.78, 7.78, 13.16], [1.66, 4.46, 13.16], [0.0, 0.0, 14.75], [3.06, 3.06, 14.75], [1.66, 1.66, 16.35], [-7.78, 10.58, 16.35], [-9.18, 6.12, 17.7], [0.0, 3.06, 17.7], [1.4, 4.72, 19.05], [-7.52, 7.52, 19.05], [3.06, 3.06, 20.65], [0.0, 0.0, 20.65], [4.72, 4.72, 22.25], [-10.84, 7.52, 22.25], [-6.12, 9.18, 23.6], [3.06, 6.12, 23.6], [-7.74, 7.73, 24.92], [1.65, 4.45, 24.98], [0.0, 0.0, 26.64], [-9.18, 9.08, 26.49], [-10.39, 7.63, 28.17], [-7.78, 10.42, 28.09], [0.25, 3.21, 28.98], [3.06, 6.17, 7.21], [-4.93, 4.62, 7.24], [-1.15, 1.53, 7.24], [-3.07, 3.05, 8.73], [-0.0, 6.12, 8.9], [-1.43, 4.71, 10.45], [1.43, 7.53, 10.46], [-0.0, 3.06, 11.81], [-3.06, 6.12, 11.81], [-1.66, 1.66, 13.16], [-4.46, 4.46, 13.16], [0.0, 6.12, 14.75], [-3.06, 3.06, 14.75], [1.66, 7.78, 16.35], [-1.66, 4.46, 16.35], [3.06, 6.12, 17.7], [-0.0, 9.18, 17.7], [-4.72, 4.72, 19.05], [-1.4, 1.4, 19.05], [-3.06, 3.06, 20.65], [0.0, 6.12, 20.65], [-1.4, 4.72, 22.25], [1.4, 7.52, 22.25], [-0.0, 3.06, 23.6], [-3.06, 6.12, 23.6], [-1.63, 1.65, 24.98], [-4.49, 4.47, 24.99], [0.01, 6.12, 26.61], [-3.06, 3.06, 26.55], [1.8, 7.72, 28.2], [-1.79, 4.53, 28.2], [-0.23, 9.05, 29.01], [0.07, 6.13, 53.06], [1.0, 2.34, 52.86], [-6.99, 3.81, 52.86], [2.92, 6.79, 53.27], [-2.79, 5.48, 53.27], [-3.0, 7.67, 51.24], [-2.42, 4.14, 51.21], [-3.57, 2.01, 51.21], [-0.02, 8.32, 51.15], [0.15, 3.95, 51.15], [0.06, 6.13, 49.13], [0.73, 2.57, 49.1], [-6.72, 3.58, 49.1], [3.02, 6.75, 49.12], [-2.9, 5.52, 49.12], [-2.99, 7.67, 47.12], [-2.39, 4.12, 47.12], [-3.61, 2.03, 47.12], [-0.01, 8.29, 47.12], [0.14, 3.98, 47.12], [0.07, 6.14, 45.1], [0.67, 2.59, 45.1], [-6.67, 3.56, 45.1], [3.05, 6.76, 45.1], [-2.93, 5.51, 45.1], [-2.99, 7.67, 43.09], [-2.39, 4.12, 43.09], [-3.61, 2.03, 43.09], [-0.01, 8.29, 43.09], [0.14, 3.98, 43.09], [0.07, 6.14, 41.07], [0.67, 2.59, 41.07], [-6.67, 3.56, 41.07], [3.05, 6.76, 41.07], [-2.93, 5.51, 41.07], [-2.99, 7.67, 39.05], [-2.39, 4.12, 39.05], [-3.61, 2.03, 39.05], [-0.01, 8.29, 39.05], [0.14, 3.98, 39.05], [0.07, 6.14, 37.04], [0.67, 2.59, 37.04], [-6.67, 3.56, 37.04], [3.05, 6.76, 37.04], [-2.93, 5.51, 37.04], [-3.01, 7.66, 35.01], [-2.37, 4.13, 34.99], [-3.62, 2.03, 34.99], [-0.02, 8.31, 35.06], [0.15, 3.94, 35.05], [0.06, 6.13, 33.08], [0.68, 2.54, 33.01], [-6.69, 3.6, 33.03], [3.08, 6.7, 32.95], [-2.96, 5.56, 32.94], [-2.98, 7.69, 30.8], [-2.2, 3.99, 31.12], [-3.82, 2.15, 31.14], [-0.11, 8.22, 31.17], [0.21, 4.05, 31.14], [-6.06, 9.2, 53.06], [-5.12, 5.4, 52.86], [-0.87, 0.75, 52.86], [-3.2, 9.85, 53.27], [-8.91, 8.54, 53.27], [3.12, 4.61, 51.24], [-8.54, 7.2, 51.21], [-9.69, 5.07, 51.21], [-6.15, 11.38, 51.15], [-5.97, 7.01, 51.15], [-6.06, 9.19, 49.13], [-5.4, 5.63, 49.1], [-0.6, 0.52, 49.1], [-3.1, 9.82, 49.12], [-9.02, 8.58, 49.12], [3.13, 4.61, 47.12], [-8.51, 7.18, 47.12], [-9.73, 5.09, 47.12], [-6.13, 11.35, 47.12], [-5.99, 7.04, 47.12], [-6.05, 9.2, 45.1], [-5.45, 5.65, 45.1], [-0.55, 0.5, 45.1], [-3.07, 9.82, 45.1], [-9.05, 8.57, 45.1], [3.13, 4.61, 43.09], [-8.51, 7.18, 43.09], [-9.73, 5.09, 43.09], [-6.13, 11.35, 43.09], [-5.99, 7.04, 43.09], [-6.05, 9.2, 41.07], [-5.45, 5.65, 41.07], [-0.55, 0.5, 41.07], [-3.07, 9.82, 41.07], [-9.05, 8.57, 41.07], [3.13, 4.61, 39.05], [-8.51, 7.18, 39.05], [-9.73, 5.09, 39.05], [-6.13, 11.35, 39.05], [-5.99, 7.04, 39.05], [-6.05, 9.2, 37.04], [-5.45, 5.65, 37.04], [-0.55, 0.5, 37.04], [-3.07, 9.82, 37.04], [-9.05, 8.57, 37.04], [3.13, 4.61, 35.02], [-8.47, 7.17, 35.03], [-9.77, 5.09, 35.02], [-6.14, 11.31, 35.06], [-5.97, 7.08, 35.07], [-6.06, 9.19, 32.91], [-5.5, 5.72, 33.04], [-0.5, 0.41, 33.01], [-3.1, 9.79, 32.98], [-9.03, 8.6, 33.0], [3.09, 4.58, 30.84], [-8.29, 7.0, 31.29], [-9.95, 5.27, 31.23], [-6.16, 11.43, 30.84], [-5.97, 6.92, 30.86]], "relaxed_positions_A": [[-3.06, 6.17, 7.21], [-4.93, 10.75, 7.24], [-1.15, 7.65, 7.24], [-3.07, 9.17, 8.73], [-6.12, 6.12, 8.9], [-7.56, 4.71, 10.45], [-4.7, 7.53, 10.46], [0.0, 9.18, 11.81], [-9.18, 6.12, 11.81], [-1.66, 7.78, 13.16], [-4.46, 10.58, 13.16], [-6.12, 6.12, 14.75], [-3.06, 9.18, 14.75], [-4.46, 7.78, 16.35], [-7.78, 4.46, 16.35], [-3.06, 6.12, 17.7], [-6.12, 9.18, 17.7], [-4.72, 10.84, 19.05], [-1.4, 7.52, 19.05], [-3.06, 9.18, 20.65], [-6.12, 6.12, 20.65], [-7.52, 4.72, 22.25], [-4.72, 7.52, 22.25], [0.0, 9.18, 23.6], [-9.18, 6.12, 23.6], [-1.63, 7.78, 24.95], [-4.49, 10.62, 24.9], [-6.11, 6.14, 26.64], [-3.02, 9.28, 26.48], [-4.43, 7.96, 28.1], [-7.94, 4.62, 28.17], [-6.11, 9.18, 29.84], [-9.18, 6.17, 7.21], [1.2, 4.62, 7.24], [-7.27, 7.65, 7.24], [-9.19, 9.17, 8.73], [-6.12, 12.24, 8.9], [4.69, 4.71, 10.45], [-10.82, 7.53, 10.46], [-6.12, 9.18, 11.81], [3.06, 6.12, 11.81], [-7.78, 7.78, 13.16], [1.66, 4.46, 13.16], [0.0, 0.0, 14.75], [3.06, 3.06, 14.75], [1.66, 1.66, 16.35], [-7.78, 10.58, 16.35], [-9.18, 6.12, 17.7], [0.0, 3.06, 17.7], [1.4, 4.72, 19.05], [-7.52, 7.52, 19.05], [3.06, 3.06, 20.65], [0.0, 0.0, 20.65], [4.72, 4.72, 22.25], [-10.84, 7.52, 22.25], [-6.12, 9.18, 23.6], [3.06, 6.12, 23.6], [-7.75, 7.74, 24.91], [1.64, 4.46, 24.95], [-0.01, -0.03, 26.63], [-9.22, 9.07, 26.48], [-10.43, 7.61, 28.16], [-7.8, 10.39, 28.1], [0.25, 3.16, 29.03], [3.06, 6.17, 7.21], [-4.93, 4.62, 7.24], [-1.15, 1.53, 7.24], [-3.07, 3.05, 8.73], [-0.0, 6.12, 8.9], [-1.43, 4.71, 10.45], [1.43, 7.53, 10.46], [0.0, 3.06, 11.81], [-3.06, 6.12, 11.81], [-1.66, 1.66, 13.16], [-4.46, 4.46, 13.16], [0.0, 6.12, 14.75], [-3.06, 3.06, 14.75], [1.66, 7.78, 16.35], [-1.66, 4.46, 16.35], [3.06, 6.12, 17.7], [0.0, 9.18, 17.7], [-4.72, 4.72, 19.05], [-1.4, 1.4, 19.05], [-3.06, 3.06, 20.65], [0.0, 6.12, 20.65], [-1.4, 4.72, 22.25], [1.4, 7.52, 22.25], [0.0, 3.06, 23.6], [-3.06, 6.12, 23.6], [-1.62, 1.64, 24.97], [-4.49, 4.48, 24.97], [0.01, 6.13, 26.57], [-3.05, 3.06, 26.53], [1.76, 7.76, 28.18], [-1.74, 4.49, 28.18], [-0.22, 9.09, 29.04], [0.05, 6.13, 53.1], [0.99, 2.34, 52.89], [-7.0, 3.81, 52.89], [2.91, 6.79, 53.3], [-2.81, 5.48, 53.3], [-3.01, 7.66, 51.28], [-2.44, 4.14, 51.24], [-3.59, 2.01, 51.24], [-0.04, 8.32, 51.18], [0.14, 3.95, 51.19], [0.05, 6.13, 49.16], [0.71, 2.56, 49.13], [-6.74, 3.58, 49.13], [3.01, 6.75, 49.15], [-2.91, 5.51, 49.15], [-3.01, 7.66, 47.15], [-2.4, 4.11, 47.15], [-3.62, 2.03, 47.15], [-0.02, 8.29, 47.15], [0.12, 3.98, 47.15], [0.05, 6.13, 45.13], [0.66, 2.58, 45.13], [-6.68, 3.56, 45.13], [3.04, 6.76, 45.13], [-2.94, 5.51, 45.13], [-3.01, 7.66, 43.12], [-2.4, 4.11, 43.12], [-3.62, 2.03, 43.12], [-0.02, 8.29, 43.12], [0.12, 3.98, 43.12], [0.05, 6.13, 41.1], [0.66, 2.58, 41.1], [-6.68, 3.56, 41.1], [3.04, 6.76, 41.1], [-2.94, 5.51, 41.1], [-3.01, 7.66, 39.09], [-2.4, 4.11, 39.09], [-3.62, 2.03, 39.09], [-0.02, 8.29, 39.09], [0.12, 3.98, 39.09], [0.05, 6.13, 37.07], [0.66, 2.58, 37.07], [-6.68, 3.56, 37.07], [3.04, 6.76, 37.07], [-2.94, 5.51, 37.07], [-3.02, 7.66, 35.06], [-2.37, 4.11, 35.05], [-3.65, 2.04, 35.05], [-0.04, 8.31, 35.07], [0.14, 3.95, 35.07], [0.05, 6.13, 33.09], [0.68, 2.53, 33.05], [-6.71, 3.62, 33.06], [3.07, 6.74, 32.99], [-2.98, 5.52, 32.99], [-3.0, 7.67, 30.87], [-2.17, 3.95, 31.21], [-3.86, 2.19, 31.21], [-0.13, 8.23, 31.18], [0.22, 4.04, 31.16], [-6.07, 9.19, 53.1], [-5.14, 5.4, 52.89], [-0.88, 0.75, 52.89], [-3.21, 9.85, 53.3], [-8.93, 8.54, 53.3], [3.11, 4.6, 51.28], [-8.56, 7.2, 51.24], [-9.71, 5.07, 51.24], [-6.16, 11.38, 51.18], [-5.98, 7.01, 51.19], [-6.07, 9.19, 49.16], [-5.41, 5.63, 49.13], [-0.62, 0.52, 49.13], [-3.11, 9.81, 49.15], [-9.03, 8.57, 49.15], [3.11, 4.6, 47.15], [-8.53, 7.17, 47.15], [-9.74, 5.09, 47.15], [-6.14, 11.35, 47.15], [-6.0, 7.04, 47.15], [-6.07, 9.19, 45.13], [-5.47, 5.64, 45.13], [-0.56, 0.5, 45.13], [-3.08, 9.82, 45.13], [-9.06, 8.57, 45.13], [3.11, 4.6, 43.12], [-8.53, 7.17, 43.12], [-9.74, 5.09, 43.12], [-6.14, 11.35, 43.12], [-6.0, 7.04, 43.12], [-6.07, 9.19, 41.1], [-5.47, 5.64, 41.1], [-0.56, 0.5, 41.1], [-3.08, 9.82, 41.1], [-9.06, 8.57, 41.1], [3.11, 4.6, 39.09], [-8.53, 7.17, 39.09], [-9.74, 5.09, 39.09], [-6.14, 11.35, 39.09], [-6.0, 7.04, 39.09], [-6.07, 9.19, 37.07], [-5.47, 5.64, 37.07], [-0.56, 0.5, 37.07], [-3.08, 9.82, 37.07], [-9.06, 8.57, 37.07], [3.12, 4.6, 35.06], [-8.48, 7.16, 35.07], [-9.79, 5.1, 35.07], [-6.16, 11.31, 35.07], [-5.98, 7.07, 35.08], [-6.07, 9.19, 32.94], [-5.49, 5.71, 33.05], [-0.53, 0.43, 33.04], [-3.11, 9.81, 33.01], [-9.04, 8.57, 33.02], [3.09, 4.6, 30.89], [-8.27, 6.97, 31.3], [-10.0, 5.3, 31.29], [-6.19, 11.44, 30.86], [-5.96, 6.92, 30.88]], "largest_force_eV_per_A": 0.017}, "notes_on_the_results": {"known_limit": "Our DFT code often warns that a k-mesh, which is shifted off Γ, lacks the crystal's symmetry. For 107 bulk crystals with that warning, the HSE06 gaps were within 0.1 eV of VASP's. Its effect on the slabs is untested. ", "warnings": ["Cu₂HgSiTe₄'s bare levels, and so the dipole, are those of its partly filled plane, and may be far from a real surface's. So may the line-up, where the crystals hardly bond.", "In r²SCAN's narrower gaps the two crystals' bands overlap, so charge that passes between them may make the offsets too small.", "Alone, the slab of Cu₂HgSiTe₄ has rearranged, moving an atom of Cu by 1.3 Å. Its bare levels are that slab's, and the work is measured against it."]}, "run_times": ["structure search with the learned potential PET-MAD and D3 (216 atoms): 303 s on 16 vCPUs (AMD EPYC).", "r²SCAN+rVV10 potentials and edges of a bulk crystal in our DFT code, 2 runs (5 to 8 atoms): 6 to 10 s each on 16 vCPUs (AMD EPYC).", "HSE06 band edges of a bulk crystal in our DFT code, 2 runs (5 to 8 atoms): 18 to 24 s each on 16 vCPUs (AMD EPYC).", "r²SCAN+rVV10 relaxation of a slab in our DFT code, 3 runs (96 to 216 atoms): 208 to 3,492 s each on 16 vCPUs (Intel Xeon).", "r²SCAN+rVV10 single point of a slab in our DFT code (216 atoms): 722 s on 60 vCPUs (Intel Xeon).", "r²SCAN+rVV10 single point of a slab in our DFT code, 2 runs (96 to 120 atoms): 208 to 432 s each on 16 vCPUs (Intel Xeon)."]}